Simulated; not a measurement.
{"material": "Fddd TiSi₂(001) on I4/mcm CsN₃(110)", "family": "metals on semiconductors and insulators", "design": {"substrate": "CsN3", "film": "TiSi2", "fit": 1}, "method": "One abrupt interface between two stoichiometric slabs in vacuum, at 0 K, with the film strained to the substrate. Indices are on the axes of each space group's standard setting. Each crystal was relaxed beforehand in r²SCAN+rVV10 in VASP. The learned potential PET-MAD ranked its faces and endings, and with D3 chose the arrangement, and but for magnetic metals and some other magnets set the film's thinning and inner displacements and each slab's far face, which DFT holds as they are. r²SCAN+rVV10 in our DFT code (PAW, 480 eV, dipole correction) relaxed up to 6 Å on each side of the interface, and the same atoms of each slab alone, for up to three pairs of endings. The values are those of the pair with the highest work of separation less the cost of its two cuts, which is the potential's less what the bare slabs gain in DFT. Band edges are those of the unstrained bulk crystals in HSE06, plus any spin–orbit shift from r²SCAN in VASP, lined up by the atoms' potentials in each slab's middle, and followed to the interface along any field there.", "check_against_measurements": {"summary": "The barriers were compared with published measurements on 249 pairs, whatever face was measured and with a pair's two barriers related by its measured gap, and were 0.45 eV off for electrons and 0.53 for holes (root mean square), with the largest misses on wide gaps. Their differences between two substrates under one metal beat predicting none, though for electrons only narrowly without the gaps of over 5 eV, but those between two metals on one substrate didn't: they were 0.44 eV off against 0.38, though 70% of those measured at 0.2 eV or more had the right sign. The works were compared with those of 62 pairs, mostly from liquid drops on ceramics or glass and then raised by 28% (the median by which the solid metals' calculated surface energies exceed their liquids' measured surface tensions), and were 0.76 J/m² too high on average, most of all on nitrides, SiC and diamond, and their differences were worse than predicting none (1.04 against 0.54 J/m²). The dipole is unchecked. Where two metals' barriers were calculated to differ by 0.65 eV or more, the measured difference was typically a third of that, so a ranking of metals is the calculation's, and may not hold in real contacts. The 25 electron barriers that were calculated at 0.6 eV or less, with 1.5 eV or more for holes, were 0.5 eV too low on average. About a fifth of the library was added after this comparison: most of its magnets, ordered alloys and semimetals, every crystal of over 24 atoms, and those with Pr, Nd or a noble gas. Eleven electron barriers with those metals, seven of them Cr's, were then 0.77 eV off, or 0.43 without Cr on BN, which was 2.2 eV too low. Three more were stopped unfinished.", "properties": {"electron barrier": {"bar": "missed, with an error in a change of substrate of 0.63 eV, against a bar of 0.40 and 1.31 for predicting no change", "least_change_taken_as_resolved": "0.65 eV"}, "hole barrier": {"bar": "missed, with an error in a change of substrate of 0.80 eV, against a bar of 0.40 and 1.71 for predicting no change", "least_change_taken_as_resolved": "0.8 eV"}}, "failed": {"a barrier's change between two metals on one substrate": "an error of 0.44 eV, against a bar of 0.40 and 0.38 for predicting no change", "work of separation": "an error in a change of 1.04 J/m², against a bar of 0.45 and 0.54 for predicting no change"}}, "known_limit": "Against measurements of liquid metals on crystals with a gap, this method's works of separation did worse than predicting no change. They are those of ideal, clean faces, and can be many times the measured ones, above all on diamond, SiC and nitrides. Our DFT code often warns that a k-mesh, which is shifted off Γ, lacks the crystal's symmetry. For 107 bulk crystals with that warning, the HSE06 gaps were within 0.1 eV of VASP's. Its effect on the slabs is untested.", "warnings": ["Nothing tests how far the two crystals would react in time, or whether this interface could be grown. Other faces, endings or oxygen contents can give very different values."], "caution": "Some of these results are doubtful; see the notes after them.", "substrate": {"formula": "CsN3", "space_group": "I4/mcm", "lattice_lengths_A": [6.496, 6.496, 7.977], "face": "(110)", "cells_in_the_ending": 1, "outer_planes_before_relaxing": "Cs, N at 1.1 Å, N₄ at 2.3 Å (the cut goes through a plane of Cs₂, and leaves it partly filled, with Cs)", "on_the_relaxed_bare_face": "each element's outermost atom lies at a depth of 0.0 Å for Cs and 0.7 Å for N", "hse06_gap_eV": 5.4, "r2scan_rvv10_gap_without_spin_orbit_coupling_eV": 4.51, "spin_orbit_coupling_included": true, "bare_ionisation_energy_eV": 4.07, "bare_electron_affinity_eV": -1.33}, "film": {"formula": "TiSi2", "space_group": "Fddd", "lattice_lengths_A": [4.777, 8.226, 8.508], "face": "(001)", "cells_in_the_ending": 1, "outer_planes_before_relaxing": "TiSi₂, TiSi₂ at 2.1 Å", "on_the_relaxed_bare_face": "each element's outermost atom lies at a depth of 0.0 Å for Ti and 0.1 Å for Si", "note": "The lattice lengths are the unstrained crystal's, and the bare levels the strained film's.", "bare_work_function_eV": 3.82}, "fit": "4 cells of TiSi₂(001) on 2 of CsN₃(110), with [3-10] along [001], in 73.3 Å² and 136 atoms; the film is strained by −3.2% and −3.7% in the plane and +1.7% along its normal", "values": {"electron_barrier_eV": 2.42, "hole_barrier_eV": 2.98, "work_of_separation_J_per_m2": 0.39, "shortest_distance_across_A": 2.05, "interface_dipole_eV": 2.73}, "standard_errors": {}, "definitions": {"electron_barrier_eV": "The substrate's conduction edge less the Fermi level.", "hole_barrier_eV": "The Fermi level less the substrate's valence edge.", "work_of_separation_J_per_m2": "The energy to part the interface into two relaxed slabs, with the film still strained.", "shortest_distance_across_A": "The shortest distance between an atom of the substrate and one of the film.", "interface_dipole_eV": "How far joining raises the film's levels against the substrate's, from where a common vacuum level puts them."}, "search": ["the learned potential PET-MAD, with D3's dispersion, relaxed 32 placings, and has a work of separation of 0.15 J/m² for this one", "CsN₃ ends, before relaxing and in one cell of its face, in Cs, N at 1.1 Å, N₄ at 2.3 Å (the cut goes through a plane of Cs₂, and leaves it partly filled, with Cs)", "TiSi₂ ends, before relaxing and in one cell of its face, in TiSi₂, TiSi₂ at 2.1 Å"], "other_endings": [], "bonding": "shortest distance across 2.05 Å (Ti–N, the film's atom first); contacts within 1.17 times their covalent radii and 0.7 Å of both atoms' shortest: Ti–N 1.4 per nm² at 2.05 Å, Si–Cs 5.5 per nm² at 3.65–4.13 Å, Ti–Cs 2.7 per nm² at 3.91–4.07 Å", "structure": {"cell_A": [[5.23, 6.023, 0.0], [-6.937, 6.023, 0.0], [0.0, 0.0, 46.08]], "symbols": "Cs N N N N N N Cs Cs N N N N N N Cs Cs N N N N N N Cs Cs N N N N N N Cs Cs N N N N N N Cs Cs N N N N N N Cs Cs N N N N N N Cs Cs N N N N N N Cs Ti Si Si Ti Si Si Ti Si Si Ti Si Si Ti Si Si Ti Si Si Ti Si Si Ti Si Si Ti Si Si Ti Si Si Ti Si Si Ti Si Si Ti Si Si Ti Si Si Ti Si Si Ti Si Si Ti Si Si Ti Si Si Ti Si Si Ti Si Si Ti Si Si Ti Si Si Ti Si Si Ti Si Si", "substrate_atoms": 64, "positions_from_the_learned_potential_A": [[-5.62, 7.5, 6.85], [0.86, 4.48, 7.64], [0.86, 4.5, 8.81], [-2.58, 7.54, 8.97], [-3.57, 8.16, 8.97], [-1.59, 6.91, 8.98], [0.87, 4.51, 9.99], [3.91, 4.52, 11.14], [1.3, 1.51, 11.32], [-2.59, 7.53, 12.37], [-2.59, 7.53, 13.55], [0.88, 4.52, 13.55], [-0.01, 5.29, 13.55], [1.77, 3.74, 13.55], [-2.59, 7.53, 14.73], [1.31, 1.51, 15.85], [3.92, 4.52, 15.85], [0.88, 4.52, 16.96], [0.88, 4.52, 18.14], [-2.59, 7.53, 18.14], [-3.48, 8.31, 18.14], [-1.69, 6.75, 18.14], [0.88, 4.52, 19.33], [-3.01, 10.54, 20.4], [1.32, 1.53, 20.61], [-2.58, 7.54, 21.73], [-2.66, 7.34, 22.89], [0.89, 4.51, 22.69], [-0.11, 5.13, 22.69], [1.89, 3.9, 22.69], [-2.73, 7.15, 24.05], [-2.9, 10.24, 24.8], [0.46, 7.5, 6.85], [0.0, 10.51, 7.64], [0.01, 10.52, 8.81], [-1.73, 1.51, 8.97], [2.51, 8.16, 8.97], [-0.73, 0.88, 8.98], [0.02, 10.53, 9.99], [-2.17, 4.52, 11.14], [0.45, 7.53, 11.32], [-1.73, 1.51, 12.37], [-1.73, 1.51, 13.55], [-5.2, 4.52, 13.55], [-6.1, 5.29, 13.55], [0.92, 9.76, 13.55], [-1.73, 1.51, 14.73], [0.45, 7.53, 15.85], [-2.16, 4.52, 15.85], [-5.2, 4.52, 16.96], [-5.2, 4.52, 18.14], [-1.73, 1.51, 18.14], [2.6, 8.31, 18.14], [-0.84, 0.73, 18.14], [-5.2, 4.52, 19.33], [-2.17, 4.52, 20.41], [0.44, 7.53, 20.62], [-1.73, 1.51, 21.61], [3.4, 7.33, 22.77], [-5.19, 4.53, 22.68], [-0.94, 11.2, 22.66], [-4.21, 3.87, 22.69], [3.29, 7.14, 23.92], [-2.08, 4.16, 24.81], [-0.98, 5.85, 39.23], [-1.8, 8.4, 39.13], [0.72, 7.83, 39.13], [-2.71, 7.36, 37.01], [-1.0, 9.39, 37.02], [-0.07, 6.83, 37.02], [-0.54, 8.11, 34.87], [2.11, 7.61, 34.86], [-3.19, 8.62, 34.86], [1.19, 6.61, 32.73], [-1.46, 7.12, 32.73], [0.37, 9.11, 32.73], [-0.98, 5.86, 30.59], [-1.82, 8.34, 30.57], [0.73, 7.89, 30.58], [1.63, 8.86, 28.39], [-1.02, 9.36, 28.45], [-0.07, 6.89, 28.47], [3.37, 7.36, 39.23], [-2.68, 3.88, 39.13], [-0.16, 3.31, 39.13], [1.64, 8.86, 37.01], [-1.88, 4.87, 37.02], [-0.96, 2.32, 37.02], [-1.42, 3.59, 34.87], [1.23, 3.09, 34.86], [-4.07, 4.1, 34.86], [0.31, 2.09, 32.73], [-2.34, 2.6, 32.73], [-0.51, 4.6, 32.73], [3.37, 7.36, 30.59], [-2.7, 3.82, 30.58], [-0.15, 3.37, 30.58], [0.75, 4.35, 28.39], [-1.89, 4.82, 28.47], [-0.96, 2.37, 28.45], [-4.45, 8.86, 39.23], [1.67, 5.38, 39.13], [-2.75, 10.84, 39.13], [0.76, 4.35, 37.01], [2.47, 6.38, 37.02], [-3.54, 9.85, 37.02], [2.93, 5.1, 34.87], [-1.36, 10.62, 34.86], [0.28, 5.61, 34.86], [-2.27, 9.62, 32.72], [2.01, 4.11, 32.73], [3.84, 6.1, 32.73], [-4.45, 8.87, 30.59], [1.66, 5.34, 30.58], [4.2, 4.88, 30.58], [-1.83, 11.89, 28.39], [2.47, 6.32, 28.45], [-3.54, 9.89, 28.45], [-0.1, 10.37, 39.23], [-6.15, 6.89, 39.13], [-3.63, 6.32, 39.13], [-1.83, 11.88, 37.01], [1.59, 1.86, 37.02], [-4.42, 5.33, 37.02], [-4.89, 6.61, 34.87], [-2.24, 6.1, 34.86], [-0.6, 1.09, 34.86], [-3.16, 5.1, 32.73], [-5.8, 5.61, 32.73], [-3.98, 7.61, 32.73], [-0.1, 10.37, 30.59], [-6.16, 6.84, 30.58], [-3.62, 6.38, 30.57], [-2.71, 7.36, 28.36], [-5.35, 7.84, 28.47], [-4.41, 5.37, 28.46]], "relaxed_positions_A": [[-5.62, 7.5, 6.85], [0.86, 4.48, 7.64], [0.86, 4.5, 8.81], [-2.58, 7.54, 8.97], [-3.57, 8.16, 8.97], [-1.59, 6.91, 8.98], [0.87, 4.51, 9.99], [3.91, 4.52, 11.14], [1.3, 1.51, 11.32], [-2.59, 7.53, 12.37], [-2.59, 7.53, 13.55], [0.88, 4.52, 13.55], [-0.01, 5.29, 13.55], [1.77, 3.74, 13.55], [-2.59, 7.53, 14.73], [1.31, 1.51, 15.85], [3.92, 4.52, 15.85], [0.88, 4.52, 16.96], [0.88, 4.52, 18.14], [-2.59, 7.53, 18.14], [-3.48, 8.31, 18.14], [-1.69, 6.75, 18.14], [0.88, 4.52, 19.33], [-3.02, 10.61, 20.32], [1.33, 1.51, 20.63], [-2.81, 7.22, 23.55], [-2.77, 7.24, 24.71], [0.93, 4.52, 22.58], [-0.06, 5.15, 22.56], [1.91, 3.88, 22.6], [-2.71, 7.27, 25.9], [-2.92, 10.44, 24.74], [0.46, 7.5, 6.85], [0.0, 10.51, 7.64], [0.01, 10.52, 8.81], [-1.73, 1.51, 8.97], [2.51, 8.16, 8.97], [-0.73, 0.88, 8.98], [0.02, 10.53, 9.99], [-2.17, 4.52, 11.14], [0.45, 7.53, 11.32], [-1.73, 1.51, 12.37], [-1.73, 1.51, 13.55], [-5.2, 4.52, 13.55], [-6.1, 5.29, 13.55], [0.92, 9.76, 13.55], [-1.73, 1.51, 14.73], [0.45, 7.53, 15.85], [-2.16, 4.52, 15.85], [-5.2, 4.52, 16.96], [-5.2, 4.52, 18.14], [-1.73, 1.51, 18.14], [2.6, 8.31, 18.14], [-0.84, 0.73, 18.14], [-5.2, 4.52, 19.33], [-2.15, 4.49, 20.35], [0.46, 7.54, 20.61], [-1.72, 1.54, 21.38], [3.37, 7.36, 22.54], [-5.17, 4.5, 22.59], [-0.93, 11.16, 22.54], [-4.19, 3.85, 22.62], [3.21, 7.17, 23.68], [-1.97, 4.07, 24.7], [-0.97, 5.82, 39.08], [-1.8, 8.36, 38.99], [0.73, 7.79, 38.98], [-2.71, 7.32, 36.86], [-1.0, 9.36, 36.87], [-0.07, 6.8, 36.87], [-0.53, 8.08, 34.72], [2.12, 7.57, 34.71], [-3.18, 8.58, 34.72], [1.2, 6.57, 32.56], [-1.46, 7.09, 32.56], [0.37, 9.08, 32.57], [-0.97, 5.82, 30.42], [-1.81, 8.31, 30.35], [0.71, 7.83, 30.41], [1.64, 8.82, 28.21], [-0.96, 9.36, 28.21], [-0.06, 6.82, 28.26], [3.37, 7.32, 39.08], [-2.68, 3.84, 38.99], [-0.15, 3.27, 38.98], [1.64, 8.83, 36.86], [-1.88, 4.84, 36.87], [-0.95, 2.28, 36.87], [-1.41, 3.56, 34.72], [1.23, 3.06, 34.71], [-4.06, 4.07, 34.72], [0.32, 2.05, 32.56], [-2.33, 2.56, 32.58], [-0.5, 4.56, 32.57], [3.38, 7.32, 30.43], [-2.68, 3.81, 30.41], [-0.16, 3.31, 30.42], [0.76, 4.31, 28.22], [-1.87, 4.8, 28.28], [-0.98, 2.29, 28.26], [-4.44, 8.83, 39.08], [1.67, 5.35, 38.99], [-2.74, 10.8, 38.98], [0.76, 4.31, 36.86], [2.47, 6.34, 36.87], [-3.54, 9.81, 36.87], [2.93, 5.07, 34.72], [-1.35, 10.58, 34.71], [0.29, 5.57, 34.72], [-2.27, 9.58, 32.55], [2.02, 4.07, 32.57], [3.85, 6.06, 32.58], [-4.45, 8.83, 30.42], [1.67, 5.32, 30.42], [4.2, 4.82, 30.41], [-1.83, 11.85, 28.22], [2.5, 6.34, 28.26], [-3.55, 9.82, 28.28], [-0.09, 10.33, 39.08], [-6.15, 6.86, 38.99], [-3.62, 6.29, 38.98], [-1.83, 11.84, 36.86], [1.59, 1.83, 36.87], [-4.42, 5.29, 36.87], [-4.88, 6.57, 34.72], [-2.23, 6.07, 34.71], [-0.59, 1.05, 34.72], [-3.15, 5.07, 32.55], [-5.79, 5.57, 32.57], [-3.96, 7.56, 32.57], [-0.1, 10.34, 30.4], [-6.12, 6.82, 30.41], [-3.61, 6.34, 30.35], [-2.7, 7.31, 27.94], [-5.35, 7.83, 28.25], [-4.46, 5.28, 28.2]], "largest_force_eV_per_A": 0.049}, "notes_on_the_results": {"warnings": ["CsN₃'s bare levels, and so the dipole, are those of its partly filled plane, and may be far from a real surface's. So may the line-up, where the crystals hardly bond.", "The joined cell has rearranged, moving an atom of N in CsN₃ by 2.0 Å, and another search could end elsewhere."]}, "run_times": ["structure search with the learned potential PET-MAD and D3 (136 atoms): 530 s on 16 vCPUs (AMD EPYC).", "r²SCAN+rVV10 potentials and edges of a bulk crystal in our DFT code (8 atoms): 6 s on 16 vCPUs (AMD EPYC).", "HSE06 band edges of a bulk crystal in our DFT code (8 atoms): 7 s on 16 vCPUs (AMD EPYC).", "r²SCAN+rVV10 relaxation of a slab in our DFT code, 3 runs (64 to 136 atoms): 30 to 453 s each on 16 vCPUs (AMD EPYC, Intel Xeon).", "r²SCAN+rVV10 single point of a slab in our DFT code, 3 runs (64 to 136 atoms): 39 to 154 s each on 16 vCPUs (AMD EPYC, Intel Xeon)."]}